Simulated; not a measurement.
{"formula": "Ra2CmTaO6", "space_group": "Fm-3m", "property": "effective masses", "method": {"name": "r²SCAN without spin–orbit coupling or phonons, as the bare bands' conductivity masses, averaged over each edge's carriers at 300 K", "program": "The DFT code and BoltzTraP2 26.3.1", "known_error": "We have no test on magnets or on f bands, whose masses depend strongly on the functional."}, "notes": ["The distance to the next band is the least at one k-point, among the states within 0.1 eV of the edge.", "A density-of-states mass is that of one band with both spins which would hold as many carriers.", "The moments are held in their order, which a real crystal may have lost at 300 K. Another order, even of nearly the same energy, can halve or double a heavy mass.", "In reality an actinide's 5f bands are much changed by spin–orbit coupling and by correlation, which are left out, so the figures for any edge that is made of them are only a rough guide.", "The remaining notes are on the crystal's structure and ground state.", "Nearly all the compounds of Cm and Ra from which the hull is built are copies of like elements' compounds, so a missing competing phase is likelier than usual.", "The gap in r²SCAN is typically 20 to 30% too narrow, by our tests.", "With spin–orbit coupling a gap in r²SCAN is usually too narrow, so it needn't be nearer the real one than the gap without.", "r²SCAN can choose the wrong magnetic order, or give one to a crystal that really has none."], "caution": "The crystal's structure or ground state is in some doubt; see the notes after the results.", "structure": {"cell": {"a": 8.66}, "sites": [["Ra", "8c", 0.25, 0.25, 0.25], ["Cm", "4a", 0, 0, 0], ["Ta", "4b", 0.5, 0.5, 0.5], ["O", "24e", 0.2689, 0, 0]], "relaxed_in": "r²SCAN", "starting_structure": "a guess, made by putting other elements into another crystal's structure, with its cell estimated from like compounds, by learned potentials and a fit to DFT's volumes"}, "values": {"electron_mass_mₑ": 0.57, "electron_density_of_states_mass_mₑ": 2.1, "effective_density_of_conduction_states_at_300_K_per_cm3": 7.6e+19, "conduction_bottom_at": "X", "distance_to_the_next_conduction_band_of_its_spin_eV": 0.0, "distance_to_the_conduction_bottom_of_the_other_spin_eV": 0.28, "hole_mass_mₑ": 1.3, "hole_density_of_states_mass_mₑ": 4.4, "effective_density_of_valence_states_at_300_K_per_cm3": 2.3e+20, "valence_top_at": "Γ", "distance_to_the_next_valence_band_of_its_spin_eV": 0.0, "distance_to_the_valence_top_of_the_other_spin_eV": 1.23}, "ground_state": {"method": "r²SCAN", "program": "dft", "energy_above_hull_meV_per_atom": 0, "magnetic_order": "ferromagnetic", "kind_of_order_is_decided_in_this_method": false}, "notes_on_the_results": {"notes": ["Three bands of one spin meet at the valence top, to within 5 meV.", "The remaining notes are on the crystal's structure and ground state.", "The crystal's relaxation began in space group I4/m with 10 atoms in the primitive cell, and ended within 0.03 Å of the higher symmetry of space group Fm-3m.", "The magnetic order is undecided, since the lowest states are too close to rank with confidence.", "The gap depends on the order: in r²SCAN and on the same k-points, another state, with opposed spins and no net moment, has a gap that is 0.32 eV wider."]}, "run_times": {"this_property": ["r²SCAN single point with band energies, 6 runs (10 atoms, 6×6×6 k-mesh, spin-polarised): from 11 s (bands at 48 k-points) to 40 s (bands at 320 k-points) on 16 vCPUs, summing to 3.0 min.", "r²SCAN single point with band energies (10 atoms, 6×6×6 k-mesh, bands at 1 k-point, spin-polarised): 27 s on 4 vCPUs (AMD EPYC).", "BoltzTraP2, band interpolation and Boltzmann transport (10 atoms, 9 bands, 815 irreducible k-points): 31 s on 4 vCPUs (Intel Xeon).", "Together these used 52 vCPU-minutes."]}}